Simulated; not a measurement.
{"film": "amorphous In–W oxide (In:W = 5:1)", "defect": "an oxygen vacancy", "series": "Oxygen vacancies in amorphous In–W oxide (In:W = 5:1), from site to site", "method": "Plane-wave PAW DFT in our DFT code, at the one k-point (¼, ¼, ¼) and at the film's own fixed lattice. r²SCAN found the structures, with the middle of a smooth cutoff at 330 eV in the searches and then at 540 eV. HSE06, DD-PBE0 and HISS are single points at those structures, at 510 eV. DD-PBE0 has 1/ε∞ = 0.258 of exact exchange, by the film's calculated ε∞, and HISS is a double range-separated hybrid. An even number of electrons was relaxed without spin, and then tested for a lower magnetic state in r²SCAN, but in the hybrids' single points only at saddles with a narrow gap, and where W has about a fifth or more of r²SCAN's highest filled level. \"HSE06, relaxed\" is no single point, but has each structure converged again in HSE06. At each charge DFT relaxed starting structures about the site, and for a full shell that stayed there a learned potential proposed more. The lowest form at the site was taken, which needn't be the lowest in the cell. Where hops were searched, it then settled, step by step, into any lower minimum that it reaches with its electrons kept, either over less than 0.2 eV or, if that minimum is no hop away, by a way no higher than its lowest hop. Values are for the settled form unless they say otherwise. No search was made for single electrons on one or two W ions, which r²SCAN may not hold. A vacancy lies at that O site of the perfect film which is left over when all O are matched to those by the least movement, so it can move while trapped electrons stay on some of the same metals. An ionised one often settles at another site, and its main level then includes that move. Annealing, which wasn't done, would let an ionised one find lower sites and the glass close up further about it, and so raise its levels. Where no other start held two electrons, some moved metals or an O by 1 to 3 Å to make room for them, and how fast such a form arises is unknown. A hop moves an O or H by over 1.5 Å to another site, or changes what an H is bonded to. It keeps any trapped electrons at every minimum and saddle on its way, and in r²SCAN has a barrier back of at least 0.15 eV. Its barrier is r²SCAN's highest saddle over the start, with no zero-point energy or correction for images. Where it has several, those within 0.1 eV of that one were tested too, and some lower ones, as where its prefactor is large. Its rate adds the waiting time over any of them that lengthens the wait by a quarter or more in some method. An untested one may still be the slowest. A rate is along that one way, and counts no time in any minimum but the start. A hop's end may fall further. A single hop may be undone, so these aren't the activation energies of diffusion. Climbing-image nudged elastic bands (NEBs) ran towards the likeliest neighbouring minima. A saddle was sought at each hump, and any that converged was relaxed down both sides, until saddles, or NEBs with no hump, joined the two ends, or a few rounds had run. The lowest hops found are given, with each sort of end in turn. Rates are from harmonic transition-state theory with quantum modes and no thermal expansion, times Skodje and Truhlar's tunnelling factor for a parabolic barrier. A prefactor is one saddle's rate divided by exp(−barrier/kT), so it includes the zero-point energy, which the barrier leaves out. Every method's rate has r²SCAN's prefactor, in which any other mode within 15 cm⁻¹ of zero counts as 15. The modes are the whole cell's, at the lower cutoff. Structures and charges are r²SCAN's. A metal counts as bonded to O and to H within 2.65 and 2.45 Å for In and 2.55 and 2.25 Å for W. A bond to O is broken or made if it passes that by 0.15 Å on both sides. Coordinates are in Å from the O, the vacant site, the H or the middle of two H.", "film's_making": "The film is modelled by 6 cubic and periodic cells of 165 atoms, with no surface and no hydrogen of their own. They're fully oxidised (In at +3, W at +6), so no cation dopes them, and they have no carriers. A learned potential cooled each from a melt, at 30 K/ps from 1,900 to 700 K, at no pressure. Its cations began mixed at random, and cells so small can't show whether they would separate. r²SCAN relaxed the cells to zero pressure, though a cube keeps a shear stress, mostly of 1 to 2 GPa, and aged them: it put a vacancy (neutral, and +2) or a proton at each O, or a hydride beside each metal atom, relaxed, undid that and relaxed again, and kept forms that were over 0.04 eV lower with no O–O or metal–metal bond. A wider search can still find lower ones. A sputtered or ALD film isn't made so, and its structure may differ.", "known_errors": "A random sample of defects was repeated, across some tens of amorphous oxides of In or Sn with various other cations. At the same structures, 55 r²SCAN barriers differed in VASP by 0.04 eV (root mean square; 5% of their mean). Against the RPA at the same structures, 227 barriers differed by 14% of their mean in r²SCAN, 8% in HSE06, 7% in DD-PBE0 and 18% in HISS (root mean squares). On average r²SCAN's were 7% lower, and HISS's 7% higher. The following tests are of the same methods in amorphous In–Ga–Zn oxides, and not in this film. At 34 sites r²SCAN's search was repeated with twice the effort and another seed. Of their 50 lowest barriers, 37 stayed within 0.05 eV. The rest moved by a median of 24%, and three several-fold, mostly as the defect began in another form. At the full cutoff and with opposite finite differences, 12 hops' r²SCAN prefactors moved by 0.08 of a decade (root mean square; 20%), but the harmonic approximation itself wasn't tested. Converged again in cells eight times as large, in r²SCAN at the lower cutoff, 61 barriers moved by 0.10 eV (root mean square; 12% of their mean), and most where the defect rearranges the film widely. Nine more had saddles whose filled level lay over r²SCAN's conduction edge or within 0.3 eV of it, and at least four of those ionised. Even with their electrons kept at the defect, the nine fell by 25% on average (17% in HSE06 at those structures), and two by over 75%. ", "lab_check": "Nothing that this method gives for defects in this film has been checked against measurements. Against six measured amorphous oxides with Sn or Mg, HSE06's gaps were on average 31% too narrow, and HISS's and DD-PBE0's 12 and 15% off (root mean squares). What follows is of the same method in oxides of In, Ga and Zn alone. We found no measured barrier or rate that is known to be this defect's, so these values are unchecked. Models of films' anneals and transistors' drift that were built on like calculations have missed their tests against measurements.", "cell": {"atoms": "In50 W10 O105", "side_Å": 13.28, "film's_density_g/cm³": 6.73}, "site": "cell 2, site 160 (In3), an O that was chosen at random, apart from its cell's others", "charges": [{"charge": "+2", "start": {"vacant_O_site_in_the_perfect_film,_which_isn't_the_chosen_one": {"its_metals_(and_how_many_O_each_has)": "In at 2.08 Å (5 O), In at 2.13 Å (5 O), In at 2.13 Å (6 O)", "Bader_charge_e": -1.29, "electron's_potential_energy_over_the_mean_at_O_eV": 0.78}}, "search": "12 relaxations at neighbouring places, 25 NEBs and 25 saddles", "hops": [{"hop": "the vacancy moves", "saddles_on_the_way": 2, "film's_change": {"furthest_move": "O by 2.41 Å", "move_over_0.5_Å": "12 O, 5 In and 1 W", "bonds_broken": "9 In–O and 1 W–O", "bonds_made": "8 In–O and 2 W–O"}, "saddle": {"its_unstable_mode_moves_most": "O", "moving_O's_metals": "W at 1.78 Å (5 O), In at 2.16 Å (5 O)", "atoms_within_3.5_Å_of_the_moving_O_xyz": "O 0.00 0.00 0.00; W 0.03 -1.63 -0.71; In -1.37 0.70 1.52; O -0.52 -2.60 0.68; O 2.06 1.24 -1.36; O -1.30 -1.58 -1.86; O 0.28 1.74 2.15; O -0.21 2.54 -1.26; O 0.75 -0.45 -2.78; W 0.52 1.37 -2.52; O 1.74 -2.13 -1.08; O -3.19 0.42 -0.28; In 3.16 -0.57 -0.93; O -2.00 2.66 0.72; In 0.07 3.35 0.83", "imaginary_wavenumber_cm⁻¹": 34}, "end": {"metals_about_the_emptied_site": "InW"}, "end_over_the_start_eV": {"r²SCAN": 0.24, "HSE06": 0.22, "DD-PBE0": 0.22, "HISS": 0.22}, "barrier_eV": {"r²SCAN": 0.86, "HSE06": 0.79, "DD-PBE0": 0.8, "HISS": 0.8}, "barrier's_range_across_methods": {"eV": 0.07, "percent_of_their_mean": 9}, "zero-point_change_eV": 0.01, "rates": {"100 °C": {"prefactor_THz": 28.0, "log10_of_the_rate_per_second": {"r²SCAN": 1.8, "HSE06": 2.8, "DD-PBE0": 2.7, "HISS": 2.6}, "range_in_decades": 1.0}, "250 °C": {"prefactor_THz": 32.0, "log10_of_the_rate_per_second": {"r²SCAN": 5.2, "HSE06": 5.9, "DD-PBE0": 5.8, "HISS": 5.8}, "range_in_decades": 0.7}, "400 °C": {"prefactor_THz": 35.0, "log10_of_the_rate_per_second": {"r²SCAN": 7.1, "HSE06": 7.6, "DD-PBE0": 7.6, "HISS": 7.5}, "range_in_decades": 0.5}}, "notes": ["At the saddle, a run in relaxed HSE06 failed."]}, {"hop": "the vacancy moves", "saddles_on_the_way": 3, "film's_change": {"furthest_move": "O by 2.64 Å", "move_over_0.5_Å": "14 O, 2 In and 1 W", "bonds_broken": "8 In–O and 1 W–O", "bonds_made": "6 In–O and 1 W–O"}, "saddle": {"its_unstable_mode_moves_most": "O", "moving_O's_metals": "In at 2.07 Å (5 O), In at 2.08 Å (5 O), In at 2.21 Å (6 O)", "atoms_within_3.5_Å_of_the_moving_O_xyz": "O 0.00 0.00 0.00; In -1.88 0.30 0.81; In 1.46 1.02 -1.08; In 0.73 -2.08 0.14; O -0.21 -1.51 2.08; O 2.41 -0.86 -0.65; W 0.72 0.07 2.64; O 1.16 2.45 0.41; O -2.34 -1.31 -0.66; O -0.84 1.09 2.53; O 2.30 0.49 1.92; O -0.13 -2.53 -1.76; W -1.71 -1.68 -2.40", "imaginary_wavenumber_cm⁻¹": 93}, "end": {"metals_about_the_emptied_site": "In2W"}, "end_over_the_start_eV": {"r²SCAN": 0.05, "HSE06": -0.03, "DD-PBE0": -0.02, "HISS": 0.01}, "barrier_eV": {"r²SCAN": 0.92, "HSE06": 0.83, "DD-PBE0": 0.83, "HISS": 0.87}, "barrier's_range_across_methods": {"eV": 0.09, "percent_of_their_mean": 10}, "zero-point_change_eV": 0.03, "other_saddles_that_slow_it": [{"over_r²SCAN's_highest_eV": {"r²SCAN": -0.02, "HSE06": -0.02, "DD-PBE0": -0.02, "HISS": -0.02}, "imaginary_wavenumber_cm⁻¹": 33, "zero-point_change_eV": 0.03, "prefactor_THz": {"100 °C": 0.74, "250 °C": 0.95, "400 °C": 1.1}}], "rates": {"100 °C": {"prefactor_THz": 1.9, "log10_of_the_rate_per_second": {"r²SCAN": -0.5, "HSE06": 0.8, "DD-PBE0": 0.7, "HISS": 0.1}, "range_in_decades": 1.3}, "250 °C": {"prefactor_THz": 2.6, "log10_of_the_rate_per_second": {"r²SCAN": 3.1, "HSE06": 4.0, "DD-PBE0": 4.0, "HISS": 3.6}, "range_in_decades": 0.9}, "400 °C": {"prefactor_THz": 2.9, "log10_of_the_rate_per_second": {"r²SCAN": 5.1, "HSE06": 5.8, "DD-PBE0": 5.8, "HISS": 5.5}, "range_in_decades": 0.7}}, "notes": ["Its rates count the other saddle given too, while the barrier and the prefactor beside them are those of r²SCAN's highest alone. A height over it is from single points at both saddles, as the search left them, with spin tested only at a narrow gap."]}, {"hop": "the vacancy moves", "saddles_on_the_way": 2, "film's_change": {"furthest_move": "O by 1.92 Å", "move_over_0.5_Å": "8 O and 7 In", "bonds_broken": "10 In–O", "bonds_made": "8 In–O"}, "saddle": {"its_unstable_mode_moves_most": "O", "moving_O's_metals": "In at 2.09 Å (4 O), In at 2.20 Å (5 O), In at 2.62 Å (5 O), In at 2.62 Å (6 O)", "atoms_within_3.5_Å_of_the_moving_O_xyz": "O 0.00 0.00 0.00; In -0.17 -0.30 2.06; In -1.81 0.23 -1.22; In 1.00 -2.40 -0.23; In 0.70 2.25 -1.15; O -0.23 0.94 -2.49; O -0.13 -2.36 1.59; O 2.60 1.27 -0.62; O -2.03 -1.79 -1.27; O -0.80 1.48 2.77; O -3.34 0.73 0.32; In -1.88 -2.88 0.47", "imaginary_wavenumber_cm⁻¹": 123}, "end": {"metals_about_the_emptied_site": "In4"}, "end_over_the_start_eV": {"r²SCAN": 0.78, "HSE06": 0.73, "DD-PBE0": 0.73, "HISS": 0.72}, "barrier_eV": {"r²SCAN": 0.96, "HSE06": 0.98, "DD-PBE0": 0.99, "HISS": 1.04}, "barrier's_range_across_methods": {"eV": 0.09, "percent_of_their_mean": 9}, "zero-point_change_eV": 0.0, "rates": {"100 °C": {"prefactor_THz": 14.0, "log10_of_the_rate_per_second": {"r²SCAN": 0.2, "HSE06": -0.1, "DD-PBE0": -0.3, "HISS": -0.9}, "range_in_decades": 1.2}, "250 °C": {"prefactor_THz": 15.0, "log10_of_the_rate_per_second": {"r²SCAN": 3.9, "HSE06": 3.7, "DD-PBE0": 3.6, "HISS": 3.1}, "range_in_decades": 0.8}, "400 °C": {"prefactor_THz": 15.0, "log10_of_the_rate_per_second": {"r²SCAN": 6.0, "HSE06": 5.8, "DD-PBE0": 5.8, "HISS": 5.4}, "range_in_decades": 0.6}}}], "notes": ["At the start, relaxing in HSE06 led to another structure, with a move of 0.6 Å, so that has no value."]}, {"charge": "0", "start": {"vacant_O_site_in_the_perfect_film": {"its_metals_(and_how_many_O_each_has)": "In at 2.04 Å (5 O), In at 2.07 Å (5 O), In at 2.11 Å (6 O)", "Bader_charge_e": -1.27, "electron's_potential_energy_over_the_mean_at_O_eV": -0.08}, "trapped_electrons": {"of_the_highest_filled_level": "In with 4 O has 20% (and gains 0.63 e), In with 4 O has 16% (and gains 0.49 e)", "closest_of_those_metals": "In–In at 2.91 Å, against 3.44 in the perfect film"}}, "search": "14 relaxations at neighbouring places, 25 NEBs and 21 saddles", "ionising": "It can give electrons to the conduction band. In r²SCAN the lowest such way found has its top 1.33 eV over the start. That is only an upper bound, and has no rate, since the band lies well over its true edge at this k-point. That way is lower than any hop that was found at this charge, so in r²SCAN it would probably ionise first.", "hops": [{"hop": "the vacancy moves", "saddles_on_the_way": 2, "film's_change": {"furthest_move": "O by 3.20 Å", "move_over_0.5_Å": "8 O and 3 In", "bonds_broken": "9 In–O", "bonds_made": "7 In–O"}, "saddle": {"its_unstable_mode_moves_most": "O", "moving_O's_metals": "In at 2.04 Å (4 O), In at 2.24 Å (4 O), In at 2.41 Å (5 O)", "atoms_within_3.5_Å_of_the_moving_O_xyz": "O 0.00 0.00 0.00; In -0.76 -1.54 1.10; In -1.70 1.45 -0.02; In -0.83 -0.22 -2.25; In 2.46 -0.95 0.67; O 1.52 -2.16 -0.81; O 1.09 -2.14 1.98; O 0.85 1.00 -2.95; O -2.03 -0.74 2.56; O 1.48 2.95 -0.60; O 3.23 0.21 -0.94; O -1.75 2.31 1.90", "imaginary_wavenumber_cm⁻¹": 167}, "end": {"trapped_electrons": {"of_the_highest_filled_level": "In with 5 O has 31% (and gains 0.83 e), In with 4 O has 10% (and gains 0.23 e)", "closest_of_those_metals": "In–In at 2.96 Å, against 3.24 in the perfect film"}, "metals_about_the_emptied_site": "In4"}, "end_over_the_start_eV": {"r²SCAN": 0.16, "HSE06": 0.0, "DD-PBE0": 0.0, "HISS": -0.09, "HSE06, relaxed": 0.0}, "barrier_eV": {"r²SCAN": 1.47, "HSE06": 1.65, "DD-PBE0": 1.71, "HISS": 1.98, "HSE06, relaxed": 1.66}, "barrier's_range_across_methods": {"eV": 0.52, "percent_of_their_mean": 30}, "zero-point_change_eV": -0.04, "rates": {"100 °C": {"prefactor_THz": 54.0, "log10_of_the_rate_per_second": {"HSE06": -8.5, "DD-PBE0": -9.3, "HISS": -13.1, "HSE06, relaxed": -8.7}, "range_in_decades": 4.5}, "250 °C": {"prefactor_THz": 47.0, "log10_of_the_rate_per_second": {"HSE06": -2.2, "DD-PBE0": -2.8, "HISS": -5.4, "HSE06, relaxed": -2.3}, "range_in_decades": 3.2}, "400 °C": {"prefactor_THz": 44.0, "log10_of_the_rate_per_second": {"HSE06": 1.3, "DD-PBE0": 0.9, "HISS": -1.2, "HSE06, relaxed": 1.2}, "range_in_decades": 2.5}}, "notes": ["At the saddle, in r²SCAN, the highest filled level lies over the conduction edge or within 0.3 eV of it, so in a larger cell the band may take its electrons."]}, {"hop": "the vacancy moves", "saddles_on_the_way": 2, "at_the_highest": "a rearrangement on the way", "film's_change": {"furthest_move": "O by 3.56 Å", "move_over_0.5_Å": "3 O and 3 In", "bonds_broken": "6 In–O", "bonds_made": "5 In–O and 1 W–O"}, "saddle": {"its_unstable_mode_moves_most": "O", "moving_O's_metals": "In at 2.07 Å (4 O), In at 2.16 Å (6 O), In at 2.27 Å (5 O)", "atoms_within_3.5_Å_of_the_moving_O_xyz": "O 0.00 0.00 0.00; In -1.55 1.12 -0.78; In 0.18 -2.07 0.57; In 0.35 0.43 2.20; In -0.14 -0.63 -2.62; O 1.81 -1.14 1.75; O -1.18 -1.38 2.16; O -2.90 0.84 0.86; O 1.93 -2.32 -0.94; O 1.95 1.92 2.01; O 2.13 2.54 -0.76", "imaginary_wavenumber_cm⁻¹": 210}, "end": {"trapped_electrons": {"of_the_highest_filled_level": "In with 3 O has 22% (and gains 0.68 e), In with 4 O has 16% (and gains 0.46 e)", "closest_of_those_metals": "In–In at 2.89 Å, against 3.57 in the perfect film"}, "metals_about_the_emptied_site": "In3"}, "end_over_the_start_eV": {"r²SCAN": -0.19, "HSE06": -0.22, "DD-PBE0": -0.22, "HISS": -0.32, "HSE06, relaxed": -0.21}, "barrier_eV": {"r²SCAN": 1.54, "HSE06": 1.76, "DD-PBE0": 1.83, "HISS": 2.11, "HSE06, relaxed": 1.75}, "barrier's_range_across_methods": {"eV": 0.56, "percent_of_their_mean": 31}, "zero-point_change_eV": -0.05, "rates": {"100 °C": {"prefactor_THz": 17.0, "log10_of_the_rate_per_second": {"r²SCAN": -7.6, "HSE06": -10.5, "DD-PBE0": -11.5, "HISS": -15.2, "HSE06, relaxed": -10.4}, "range_in_decades": 7.6}, "250 °C": {"prefactor_THz": 13.0, "log10_of_the_rate_per_second": {"r²SCAN": -1.7, "HSE06": -3.8, "DD-PBE0": -4.5, "HISS": -7.2, "HSE06, relaxed": -3.7}, "range_in_decades": 5.4}, "400 °C": {"prefactor_THz": 12.0, "log10_of_the_rate_per_second": {"r²SCAN": 1.5, "HSE06": -0.1, "DD-PBE0": -0.6, "HISS": -2.7, "HSE06, relaxed": 0.0}, "range_in_decades": 4.2}}, "notes": ["At the saddle, in HISS, two electrons are unpaired, though the structure was found without spin."]}], "notes": ["The search went on past any minimum in which its electrons stayed on the same two metals, or in the same lone pair of a Sn, Sb or Ge, and counted that as its own site."]}], "note_on_the_runs": "A run of rough relaxations has up to four, with the time of all and the steps of the longest.", "run_times": ["rough r²SCAN relaxations of a search, in our DFT code, 7 runs (164 atoms): 288 to 896 s each on 4 vCPUs (AMD EPYC, Intel Xeon).", "rough r²SCAN bands, with their saddles and descents, in our DFT code, 51 runs (164 atoms): 208 to 7,870 s each on 4 vCPUs (AMD EPYC, Intel Xeon).", "r²SCAN saddle search and single point, in our DFT code, 6 runs (164 atoms): 312 to 1,295 s each on 8 vCPUs (AMD EPYC, Intel Xeon).", "single points in HSE06, DD-PBE0, HISS, with the search for lower states, in our DFT code, 10 runs (164 atoms): 43 to 184 s each on one H100.", "r²SCAN relaxation and single point, in our DFT code, 5 runs (164 atoms): 334 to 1,092 s each on 8 vCPUs (Intel Xeon).", "HSE06 relaxation and single point, in our DFT code, 5 runs (164 atoms): 24 to 31 s each on one H100.", "the whole cell's rough r²SCAN force constants, by finite differences, in our DFT code, 8 runs (164 atoms): 179 to 249 s each on one H100.", "HSE06 saddle search and single point, in our DFT code, 4 runs (164 atoms): 42 to 85 s each on one H100.", "single points in r²SCAN, HSE06, DD-PBE0, HISS, with the search for lower states, in our DFT code, 2 runs (164 atoms): 53 to 60 s each on one H100."]}